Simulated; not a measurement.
{"formula": "K2TeAt4", "space_group": "I4/mmm", "property": "relaxed structure and formation energy", "method": {"name": "r²SCAN+rVV10", "program": "our DFT code", "known_error": "On compounds with a large volume per atom in our tests, it missed measured formation enthalpies by 0.06 eV per atom and volumes by 1.7% on average."}, "notes": ["A learned potential took the relaxation's first steps, and DFT finished it. No distortion of lower symmetry was looked for, except any that an order of spins or orbitals brings, so the crystal may be unstable against one.", "The values with spin–orbit coupling rest on a further run, with no atom moved. All the others leave it out. In our tests on six compounds, our DFT code and VASP differed by 0.01 eV per atom on average in the coupling's effect on the formation energy.", "The hull is built from a list of measured and predicted phases of these elements, in the same method. Most of those were relaxed by a learned potential and then loosely by DFT, which in a few left the potential's cell as it was.", "Our list of phases has no other structure of this formula, so none was compared.", "Nearly all the compounds of At from which the hull is built are copies of like elements' compounds, so a missing competing phase is likelier than usual.", "Spin–orbit coupling, left out unless a result names it, is strong in At. In our r²SCAN tests it raised four astatides' formation energies by 0.2 eV per At atom, lowered KAtF₄'s by as much, and narrowed the astatides' gaps by up to 0.9 eV.", "Astatine has no stable isotope, so this crystal is radioactive.", "The gap in r²SCAN+rVV10 is typically 20 to 30% too narrow, by our tests."], "structure": {"cell": {"a": 8.42, "c": 9.02}, "sites": [["K", "4d", 0, 0.5, 0.25], ["Te", "2a", 0, 0, 0], ["At", "8h", 0.2579, 0.2579, 0]], "relaxed_in": "r²SCAN+rVV10", "before_relaxation": {"source": "a guess, made by putting other elements into another crystal's structure, with its cell estimated from like compounds, by learned potentials and a fit to DFT's volumes", "space_group": "I4/mmm", "cell": {"a": 8.721, "c": 9.298}, "sites": [["K", "4d", 0, 0.5, 0.25], ["Te", "2a", 0, 0, 0], ["At", "8h", 0.2506, 0.2506, 0]]}}, "values": {"formation_energy_eV_per_atom": -0.83, "energy_above_hull_meV_per_atom": 44, "band_gap_eV": 1.21, "gap_is_direct": false, "least_direct_gap_eV": 1.36, "density_g_per_cm3": 5.43, "volume_Å3_per_atom": 45.68, "magnetic_order": "none", "formation_energy_with_spin_orbit_eV_per_atom": -0.748, "band_gap_with_spin_orbit_eV": 1.13, "least_direct_gap_with_spin_orbit_eV": 1.15, "dimensions_of_bonding": 3, "is_polar": false, "nearest_neighbours_Å": {"Te–At": 3.07, "K–At": 3.74}, "neighbours": {"K": "8 At at 3.74 Å [KAt₈ cube]", "Te": "4 At at 3.07 Å", "At": "1 Te at 3.07 Å and 4 K at 3.74 Å"}, "lowest_mixture_of_other_formulas": [{"formula": "K2TeAt6", "space_group": "P2_1/c", "share_of_atoms": 0.643, "formation_energy_eV_per_atom": -0.698, "structure_is_by_analogy": true}, {"formula": "KAt", "space_group": "Fm-3m", "share_of_atoms": 0.286, "formation_energy_eV_per_atom": -1.491, "structure_is_by_analogy": true}, {"formula": "Te", "share_of_atoms": 0.071}], "energy_above_that_mixture_meV_per_atom": 44}, "notes_on_the_results": {"notes": ["The formation energy is relative to bcc K, trigonal Te and solid At₂ (a calculated form, as the solid has never been made).", "The relaxed crystal is itself among the listed phases, one built by analogy with a form of K₂TeI₄.", "No moments survive from a start with parallel spins.", "The band gap is indirect, from the zone-boundary point k = (0.5, 0.5, 0) to a point near k = (0.51, 0, 0). The least direct gap lies at a point near k = (0.53, 0, 0). Here k is in the reciprocal axes of the conventional cell."]}, "run_times": {"relaxation_and_ground_state": ["The learned potential PET-MAD, first guess at the structure, which DFT may not use (7 atoms): 20 s on 4 vCPUs (AMD EPYC).", "Our DFT code, r²SCAN+rVV10 single point, 2 runs (7 atoms, 3×3×3 k-mesh): 13 s and 55 s (spin-polarised) on 4 vCPUs (Intel Xeon).", "Our DFT code, r²SCAN+rVV10 relaxation (7 atoms, 3×3×3 k-mesh, 20 steps): 3.0 min on 4 vCPUs (Intel Xeon).", "Our DFT code, r²SCAN+rVV10 relaxation (7 atoms, 5×5×5 k-mesh, 10 steps): 75 s on 16 vCPUs (Intel Xeon).", "Our DFT code, r²SCAN+rVV10 single point with band energies, 2 runs (7 atoms, 3×3×3 k-mesh): 19 s (bands at 12 k-points) and 26 s (bands at 39 k-points) on 4 vCPUs (Intel Xeon).", "Our DFT code, r²SCAN+rVV10+SOC single point with band energies (7 atoms, 3×3×3 k-mesh, bands at 11 k-points): 42 s on 16 vCPUs (Intel Xeon).", "Together these used 52 vCPU-minutes."]}}